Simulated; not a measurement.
{"formula": "Ba4CeRh3O12", "space_group": "C2/m", "property": "Bader charges", "method": {"name": "r²SCAN, with Bader's analysis of the density", "program": "our DFT code", "known_error": "In our tests on over 100 crystals, our DFT code's and VASP's mean charges of an element differed by 0.01 e in the median, and by about 0.3 e at most, in perchlorates, where our DFT code's match a calculation with all the electrons."}, "notes": ["Sites are numbered by element in the order of the structure's list, and are given only where an element's atoms differ by 0.05 e or more.", "A Bader charge is not an oxidation state: in a salt it's usually smaller, and in an alloy it also counts how the atoms share the space.", "Our own script averages the atoms' charges, and gives any maximum of the density on a bond between two like atoms of a non-metal or metalloid to those atoms.", "Electrons between the atoms, as in an electride, count as an atom's unless the density has a maximum there.", "The remaining notes are on the crystal's structure and ground state.", "r²SCAN leaves the 4f electron of trivalent Ce at the Fermi level, which can make an insulator a metal. A partly filled 4f shell has several states in r²SCAN, and a calculation can end in one that is up to 0.1 eV per atom above the lowest.", "Without a U, r²SCAN can turn an insulating oxide or halide with moments into a metal.", "r²SCAN can give a metal moments that are too large, or that the real one lacks, and can choose the wrong order."], "caution": "The crystal's structure or ground state is in some doubt; see the notes after the results.", "structure": {"cell": {"a": 10.189, "b": 5.887, "c": 10.328, "beta": 109.79}, "sites": [["Ba", "4i", 0.1307, 0, 0.3922], ["Ba", "4i", 0.2817, 0, 0.8502], ["Ce", "2a", 0, 0, 0], ["Rh", "2d", 0, 0.5, 0.5], ["Rh", "4i", 0.4183, 0, 0.2462], ["O", "4i", 0.223, 0, 0.1253], ["O", "4i", 0.3822, 0, 0.6208], ["O", "8j", 0.0376, 0.2625, 0.8655], ["O", "8j", 0.1196, 0.2649, 0.6263]], "relaxed_in": "r²SCAN", "starting_structure": "a guess, made by putting other elements into another crystal's structure, and relaxing or resizing it with learned potentials"}, "values": {"mean_charges_e": {"Ba": 1.62, "Ce": 2.28, "Rh": 1.54, "O": -1.12}, "charges_of_unlike_sites_e": {"Rh1": 1.5, "Rh2": 1.56, "O1": -1.16, "O2": -1.07, "O3": -1.16, "O4": -1.07}, "mean_basin_volumes_Å3": {"Ba": 22.9, "Ce": 14.7, "Rh": 10.3, "O": 12.8}}, "ground_state": {"method": "r²SCAN", "program": "our DFT code", "energy_above_hull_meV_per_atom": 0, "magnetic_order": "ferromagnetic", "kind_of_order_is_decided_in_this_method": false}, "notes_on_the_results": {"notes": ["The remaining notes are on the crystal's structure and ground state.", "The magnetic order is undecided, since the lowest states are too close to rank with confidence.", "The ground state's Fermi level lies about 0.6 eV below a gap of about 1.1 eV, with 3 holes between them for every 20 atoms."]}, "run_times": {"this_property": ["Our DFT code, r²SCAN single point with Bader charges (20 atoms, 288 k-points, spin-polarised): 63 s on 16 vCPUs (AMD EPYC)."]}}